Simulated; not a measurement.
{"series": "The size of Mn on a site of Al in crystals with a gap, at the charge -1", "what_changes": "the host", "about": "These values are gathered from the members' own records, and the series may have further members that aren't given here. A pair of members is compared in the methods that have both. The methods disagree on it if two put it in opposite orders, each by more than any stated margin, and it's otherwise too close to tell if one is within that margin. Signs are counted likewise. A percentage is null where the mean size is within the margin. Agreement between methods doesn't show that they're right.", "quantities": [{"quantity": "the relaxation volume with the Fermi level tied to the valence band's edge, in Å³", "methods_and_checks": ["Plane-wave PAW DFT, from supercells' stresses, with each method on its own lattice. Against measurements, and as a share of their mean size, HSE06 missed the volumes of 12 dopants in Si, Ge, GaAs and diamond by 20% on average, the pressure shifts of 16 levels in Si, Ge, GaAs and InP by 19%, and the traceless dipoles of 6 defects in Si and diamond by 26%, with every clear sign right. Most of those levels' shifts are largely the band's own. No other host was checked, and so no oxide or nitride."], "members": [{"member": "rhombohedral LaAlO3", "HSE06": 13.6, "DD-r²SCAN": 13.5, "r²SCAN": 13.0}, {"member": "wurtzite AlN", "HSE06": 6.3, "DD-r²SCAN": 6.5, "r²SCAN": 5.9}, {"member": "zinc-blende AlAs", "HSE06": 5.8, "DD-r²SCAN": 5.5, "r²SCAN": 4.4}, {"member": "α-Al2O3", "HSE06": 8.2, "DD-r²SCAN": 8.2, "r²SCAN": 8.0}], "agreement": {"margin": 0.7, "all methods": {"on_each_member's_sign": {"agree": 4, "disagree": 0}, "on_each_pair's_order": {"agree": 5, "disagree": 0, "too_close_to_tell": 1}}, "DD-r²SCAN against HSE06": {"on_each_member's_sign": {"agree": 4, "disagree": 0}, "on_each_pair's_order": {"agree": 5, "disagree": 0, "too_close_to_tell": 1}, "mean_difference": -0.05, "mean_absolute_difference_as_percent_of_the_mean_size": 1.8, "mean_absolute_difference_in_changes_between_members_as_percent_of_their_mean_size": 6.3}, "r²SCAN against HSE06": {"on_each_member's_sign": {"agree": 4, "disagree": 0}, "on_each_pair's_order": {"agree": 5, "disagree": 0, "too_close_to_tell": 1}, "mean_difference": -0.65, "mean_absolute_difference_as_percent_of_the_mean_size": 7.7, "mean_absolute_difference_in_changes_between_members_as_percent_of_their_mean_size": 15.0}}}]}